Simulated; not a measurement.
{"series": "Clusters of 3 atoms on bare GaN(10-10)", "what_changes": "the metal", "about": "These values are gathered from the members' own records, and the series may have further members that aren't given here. A pair of members is compared in the methods that have both. The methods disagree on it if two put it in opposite orders, each by more than any stated margin, and it's otherwise too close to tell if one is within that margin. Signs are counted likewise. A percentage is null where the mean size is within the margin. Agreement between methods doesn't show that they're right.", "quantities": [{"quantity": "heaped less flat, for the whole cluster (positive if flat is lower), in eV", "methods_and_checks": ["Slab DFT in our DFT code, on the lowest flat and heaped clusters that a search with learned potentials and DFT found. Each semilocal method relaxed those, and any hybrid's or VASP's values are single points. A positive binding is a gain. One that breaks or much stretches a bond of the slab counts as reacted, and is used only where no other was found, or where most clusters react. A cluster is heaped if an atom sits on top of others, or stands over 1.2 Å above one and clearly further from the slab, so an upright one counts. Any other is called flat, and can be tilted, puckered or even three-dimensional. Either may be a saddle. This method missed our own marks against measurements. In r²SCAN+rVV10, dimers' binding on metals had a median error of 47% (0.09 eV; always guessing the measured median gives 34%), too strong in 6 of 14, with the right sign in 10 of 11 changes over 0.1 eV. Lone atoms' binding, nearly all on metals, had a median error of 26% (0.53 eV; always guessing the measured median gives 15%), too strong in 21 of 26, with the right sign in 48 of 62 changes over 0.1 eV. Whether the flat cluster of six is the lower gave the observed wetting in 50 of 59 pairs, and wrongly said 'wets' in 9 and 'does not wet' in 0, while guessing that metals alone are wetted gets 50. No nitride, silica or passivated face was among these. The search can miss a form's lowest cluster, and the slab, its mesh or a sheet's cell can be too small. A search of twice the effort from another seed, on 25 random pairs whose surface mostly stays intact, ended over 0.1 eV lower for 8 of 129 structures and as much higher for 1 (by at most 1.2 eV, or 11% of that one's binding against free atoms). It found 6 forms that the first hadn't, and missed 3. With a denser mesh (and a metal one layer thicker) or a wider sheet, the binding per atom of 12 clusters of four against free atoms moved by at most 0.09 eV (2%). Heaped less flat moved by at most 0.11 eV (10% of its mean size), but for one case whose new search missed the lowest heap, by 2.0 eV."], "members": [{"member": "Ag", "r²SCAN+rVV10": 0.83, "PBEsol": 0.61, "rev-vdW-DF2": 0.53}, {"member": "Al", "note": "Its own record lists doubts.", "r²SCAN+rVV10": 1.17, "PBEsol": 1.05, "rev-vdW-DF2": 1.11}, {"member": "Au", "note": "Its flat form's atoms differ in height by 1.0 Å, so that form isn't a level layer.", "r²SCAN+rVV10": 0.59, "PBEsol": 0.41, "rev-vdW-DF2": 0.51}, {"member": "Bi", "r²SCAN+rVV10": 1.23, "PBEsol": 1.3, "rev-vdW-DF2": 1.27}, {"member": "Cu", "r²SCAN+rVV10": 1.1, "PBEsol": 0.99, "rev-vdW-DF2": 0.84}, {"member": "Fe", "note": "Its own record lists doubts.", "r²SCAN+rVV10": 1.04}, {"member": "In", "note": "Its own record lists doubts.", "r²SCAN+rVV10": 1.13, "PBEsol": 0.97, "rev-vdW-DF2": 1.05}, {"member": "Ir", "r²SCAN+rVV10": 0.94, "PBEsol": 1.17, "rev-vdW-DF2": 1.25}, {"member": "Mg", "note": "Its own record lists doubts.", "r²SCAN+rVV10": 0.62}, {"member": "Mo", "note": "A reacted structure lies 0.8 eV lower in r²SCAN+rVV10. Its own record lists doubts.", "r²SCAN+rVV10": 1.01, "PBEsol": 0.94, "rev-vdW-DF2": 0.99}, {"member": "Nb", "note": "Its flat form's atoms differ in height by 1.0 Å, so that form isn't a level layer. Its own record lists doubts.", "r²SCAN+rVV10": 1.5, "PBEsol": 1.35, "rev-vdW-DF2": 1.27}, {"member": "Ni", "note": "Its own record lists doubts.", "r²SCAN+rVV10": 0.8, "PBEsol": 0.92, "rev-vdW-DF2": 0.83}, {"member": "Pd", "note": "Its own record lists doubts.", "r²SCAN+rVV10": 1.26, "PBEsol": 1.21, "rev-vdW-DF2": 1.16}, {"member": "Pt", "note": "Its own record lists doubts.", "r²SCAN+rVV10": 0.75, "PBEsol": 0.69, "rev-vdW-DF2": 0.71}, {"member": "Re", "note": "Its own record lists doubts.", "r²SCAN+rVV10": 0.7, "PBEsol": 0.36, "rev-vdW-DF2": 0.29}, {"member": "Rh", "r²SCAN+rVV10": 1.28, "PBEsol": 1.66, "rev-vdW-DF2": 1.81}, {"member": "Ru", "note": "Its flat form's atoms differ in height by 1.0 Å, so that form isn't a level layer. Its own record lists doubts.", "r²SCAN+rVV10": 0.6, "PBEsol": 0.58, "rev-vdW-DF2": 0.59}, {"member": "Sb", "r²SCAN+rVV10": 1.25, "PBEsol": 1.32, "rev-vdW-DF2": 1.28}, {"member": "Sn", "note": "Its own record lists doubts.", "r²SCAN+rVV10": 1.39, "PBEsol": 1.25, "rev-vdW-DF2": 1.37}, {"member": "Ta", "note": "Its flat form's atoms differ in height by 1.1 Å, so that form isn't a level layer. A reacted structure lies 1.8 eV lower in r²SCAN+rVV10. Its own record lists doubts.", "r²SCAN+rVV10": 2.07, "PBEsol": 1.85, "rev-vdW-DF2": 1.92}, {"member": "W", "note": "Its own record lists doubts.", "r²SCAN+rVV10": 1.14, "PBEsol": 0.95, "rev-vdW-DF2": 1.0}, {"member": "Zn", "note": "Its flat form's atoms differ in height by 1.2 Å, so that form isn't a level layer.", "r²SCAN+rVV10": 0.5, "PBEsol": 0.41, "rev-vdW-DF2": 0.45}], "agreement": {"margin": 0.05, "all methods": {"on_each_member's_sign": {"agree": 20, "disagree": 0}, "on_each_pair's_order": {"agree": 143, "disagree": 16, "too_close_to_tell": 31}}, "PBEsol against r²SCAN+rVV10": {"on_each_member's_sign": {"agree": 20, "disagree": 0}, "on_each_pair's_order": {"agree": 150, "disagree": 10, "too_close_to_tell": 30}, "mean_difference": -0.0625, "mean_absolute_difference_as_percent_of_the_mean_size": 14.1, "mean_absolute_difference_in_changes_between_members_as_percent_of_their_mean_size": 44.6}, "rev-vdW-DF2 against r²SCAN+rVV10": {"on_each_member's_sign": {"agree": 20, "disagree": 0}, "on_each_pair's_order": {"agree": 151, "disagree": 15, "too_close_to_tell": 24}, "mean_difference": -0.0505, "mean_absolute_difference_as_percent_of_the_mean_size": 13.6, "mean_absolute_difference_in_changes_between_members_as_percent_of_their_mean_size": 51.1}}}, {"quantity": "binding per atom, against lone adatoms, in eV", "methods_and_checks": ["Slab DFT in our DFT code, on the lowest flat and heaped clusters that a search with learned potentials and DFT found. Each semilocal method relaxed those, and any hybrid's or VASP's values are single points. A positive binding is a gain. One that breaks or much stretches a bond of the slab counts as reacted, and is used only where no other was found, or where most clusters react. A cluster is heaped if an atom sits on top of others, or stands over 1.2 Å above one and clearly further from the slab, so an upright one counts. Any other is called flat, and can be tilted, puckered or even three-dimensional. Either may be a saddle. This method missed our own marks against measurements. In r²SCAN+rVV10, dimers' binding on metals had a median error of 47% (0.09 eV; always guessing the measured median gives 34%), too strong in 6 of 14, with the right sign in 10 of 11 changes over 0.1 eV. Lone atoms' binding, nearly all on metals, had a median error of 26% (0.53 eV; always guessing the measured median gives 15%), too strong in 21 of 26, with the right sign in 48 of 62 changes over 0.1 eV. Whether the flat cluster of six is the lower gave the observed wetting in 50 of 59 pairs, and wrongly said 'wets' in 9 and 'does not wet' in 0, while guessing that metals alone are wetted gets 50. No nitride, silica or passivated face was among these. The search can miss a form's lowest cluster, and the slab, its mesh or a sheet's cell can be too small. A search of twice the effort from another seed, on 25 random pairs whose surface mostly stays intact, ended over 0.1 eV lower for 8 of 129 structures and as much higher for 1 (by at most 1.2 eV, or 11% of that one's binding against free atoms). It found 6 forms that the first hadn't, and missed 3. With a denser mesh (and a metal one layer thicker) or a wider sheet, the binding per atom of 12 clusters of four against free atoms moved by at most 0.09 eV (2%). Heaped less flat moved by at most 0.11 eV (10% of its mean size), but for one case whose new search missed the lowest heap, by 2.0 eV."], "members": [{"member": "Ag", "r²SCAN+rVV10": 0.57, "PBEsol": 0.64, "rev-vdW-DF2": 0.53}, {"member": "Al", "note": "Its own record lists doubts.", "r²SCAN+rVV10": 0.43, "PBEsol": 0.52, "rev-vdW-DF2": 0.38}, {"member": "Au", "note": "Its flat form's atoms differ in height by 1.0 Å, so that form isn't a level layer.", "r²SCAN+rVV10": 0.63, "PBEsol": 0.69, "rev-vdW-DF2": 0.62}, {"member": "Bi", "r²SCAN+rVV10": 0.59, "PBEsol": 0.74, "rev-vdW-DF2": 0.64}, {"member": "Co", "note": "In PBEsol and rev-vdW-DF2 its lone adatom is another, from a wider search. Its own record lists doubts.", "r²SCAN+rVV10": 0.56, "PBEsol": 0.87, "rev-vdW-DF2": 0.85}, {"member": "Cu", "r²SCAN+rVV10": 0.56, "PBEsol": 0.64, "rev-vdW-DF2": 0.53}, {"member": "Fe", "note": "Its own record lists doubts.", "r²SCAN+rVV10": 0.44, "PBEsol": 1.06, "rev-vdW-DF2": 0.84}, {"member": "In", "note": "Its own record lists doubts.", "r²SCAN+rVV10": 0.25, "PBEsol": 0.33, "rev-vdW-DF2": 0.22}, {"member": "Ir", "r²SCAN+rVV10": 1.37, "PBEsol": 1.61, "rev-vdW-DF2": 1.45}, {"member": "Mg", "note": "Its own record lists doubts.", "r²SCAN+rVV10": 0.07}, {"member": "Mn", "note": "Its own record lists doubts.", "r²SCAN+rVV10": 0.09, "PBEsol": 0.26, "rev-vdW-DF2": 0.18}, {"member": "Mo", "note": "A reacted structure lies 0.8 eV lower in r²SCAN+rVV10. Its own record lists doubts.", "r²SCAN+rVV10": 1.0, "PBEsol": 1.3, "rev-vdW-DF2": 1.13}, {"member": "Nb", "note": "Its flat form's atoms differ in height by 1.0 Å, so that form isn't a level layer. Its own record lists doubts.", "r²SCAN+rVV10": 0.34, "PBEsol": 0.44, "rev-vdW-DF2": 0.24}, {"member": "Ni", "note": "Its own record lists doubts.", "r²SCAN+rVV10": 0.74, "PBEsol": 0.75, "rev-vdW-DF2": 0.6}, {"member": "Pd", "note": "Its own record lists doubts.", "r²SCAN+rVV10": 0.34, "PBEsol": 0.35, "rev-vdW-DF2": 0.24}, {"member": "Pt", "note": "Its own record lists doubts.", "r²SCAN+rVV10": 0.54, "PBEsol": 0.59, "rev-vdW-DF2": 0.48}, {"member": "Re", "note": "Its own record lists doubts.", "r²SCAN+rVV10": 1.5, "PBEsol": 1.41, "rev-vdW-DF2": 1.27}, {"member": "Rh", "r²SCAN+rVV10": 0.78, "PBEsol": 0.91, "rev-vdW-DF2": 0.93}, {"member": "Ru", "note": "Its flat form's atoms differ in height by 1.0 Å, so that form isn't a level layer. Its own record lists doubts.", "r²SCAN+rVV10": 1.16, "PBEsol": 1.17, "rev-vdW-DF2": 1.15}, {"member": "Sb", "r²SCAN+rVV10": 0.65, "PBEsol": 0.79, "rev-vdW-DF2": 0.68}, {"member": "Sn", "note": "Its own record lists doubts.", "r²SCAN+rVV10": 0.56, "PBEsol": 0.58, "rev-vdW-DF2": 0.45}, {"member": "Ta", "note": "Its flat form's atoms differ in height by 1.1 Å, so that form isn't a level layer. A reacted structure lies 1.8 eV lower in r²SCAN+rVV10. Its own record lists doubts.", "r²SCAN+rVV10": 0.08, "PBEsol": 0.17, "rev-vdW-DF2": -0.02}, {"member": "Ti", "note": "A reacted structure lies 0.8 eV lower in r²SCAN+rVV10. Its own record lists doubts.", "r²SCAN+rVV10": 0.1, "PBEsol": 0.16, "rev-vdW-DF2": 0.06}, {"member": "W", "note": "Its own record lists doubts.", "r²SCAN+rVV10": 1.01, "PBEsol": 1.06, "rev-vdW-DF2": 0.85}, {"member": "Zn", "note": "Its flat form's atoms differ in height by 1.2 Å, so that form isn't a level layer.", "r²SCAN+rVV10": 0.04, "PBEsol": 0.07, "rev-vdW-DF2": 0.04}], "agreement": {"margin": 0.04, "all methods": {"on_each_member's_sign": {"agree": 22, "disagree": 0, "too_close_to_tell": 2}, "on_each_pair's_order": {"agree": 225, "disagree": 18, "too_close_to_tell": 33}}, "PBEsol against r²SCAN+rVV10": {"on_each_member's_sign": {"agree": 23, "disagree": 0, "too_close_to_tell": 1}, "on_each_pair's_order": {"agree": 232, "disagree": 15, "too_close_to_tell": 29}, "mean_difference": 0.116, "mean_absolute_difference_as_percent_of_the_mean_size": 20.7, "mean_absolute_difference_in_changes_between_members_as_percent_of_their_mean_size": 31.3}, "rev-vdW-DF2 against r²SCAN+rVV10": {"on_each_member's_sign": {"agree": 22, "disagree": 0, "too_close_to_tell": 2}, "on_each_pair's_order": {"agree": 227, "disagree": 14, "too_close_to_tell": 35}, "mean_difference": 0.000417, "mean_absolute_difference_as_percent_of_the_mean_size": 17.0, "mean_absolute_difference_in_changes_between_members_as_percent_of_their_mean_size": 34.4}}}, {"quantity": "energy per atom over the bulk metal, in eV", "methods_and_checks": ["Slab DFT in our DFT code, on the lowest flat and heaped clusters that a search with learned potentials and DFT found. Each semilocal method relaxed those, and any hybrid's or VASP's values are single points. A positive binding is a gain. One that breaks or much stretches a bond of the slab counts as reacted, and is used only where no other was found, or where most clusters react. A cluster is heaped if an atom sits on top of others, or stands over 1.2 Å above one and clearly further from the slab, so an upright one counts. Any other is called flat, and can be tilted, puckered or even three-dimensional. Either may be a saddle. This method missed our own marks against measurements. In r²SCAN+rVV10, dimers' binding on metals had a median error of 47% (0.09 eV; always guessing the measured median gives 34%), too strong in 6 of 14, with the right sign in 10 of 11 changes over 0.1 eV. Lone atoms' binding, nearly all on metals, had a median error of 26% (0.53 eV; always guessing the measured median gives 15%), too strong in 21 of 26, with the right sign in 48 of 62 changes over 0.1 eV. Whether the flat cluster of six is the lower gave the observed wetting in 50 of 59 pairs, and wrongly said 'wets' in 9 and 'does not wet' in 0, while guessing that metals alone are wetted gets 50. No nitride, silica or passivated face was among these. The search can miss a form's lowest cluster, and the slab, its mesh or a sheet's cell can be too small. A search of twice the effort from another seed, on 25 random pairs whose surface mostly stays intact, ended over 0.1 eV lower for 8 of 129 structures and as much higher for 1 (by at most 1.2 eV, or 11% of that one's binding against free atoms). It found 6 forms that the first hadn't, and missed 3. With a denser mesh (and a metal one layer thicker) or a wider sheet, the binding per atom of 12 clusters of four against free atoms moved by at most 0.09 eV (2%). Heaped less flat moved by at most 0.11 eV (10% of its mean size), but for one case whose new search missed the lowest heap, by 2.0 eV."], "members": [{"member": "Ag", "r²SCAN+rVV10": 0.9, "PBEsol": 0.9, "rev-vdW-DF2": 0.78}, {"member": "Al", "note": "Its own record lists doubts.", "r²SCAN+rVV10": 0.22, "PBEsol": 0.33, "rev-vdW-DF2": 0.07}, {"member": "Au", "note": "Its flat form's atoms differ in height by 1.0 Å, so that form isn't a level layer.", "r²SCAN+rVV10": 0.89, "PBEsol": 0.93, "rev-vdW-DF2": 0.76}, {"member": "Co", "note": "In PBEsol and rev-vdW-DF2 its lone adatom is another, from a wider search. Its own record lists doubts.", "r²SCAN+rVV10": 1.53, "PBEsol": 1.77, "rev-vdW-DF2": 1.56}, {"member": "Cu", "r²SCAN+rVV10": 1.04, "PBEsol": 1.04, "rev-vdW-DF2": 0.88}, {"member": "Fe", "note": "Its own record lists doubts.", "r²SCAN+rVV10": 1.57, "PBEsol": 1.75, "rev-vdW-DF2": 1.54}, {"member": "Ir", "r²SCAN+rVV10": 2.42, "PBEsol": 2.57, "rev-vdW-DF2": 2.3}, {"member": "Mg", "note": "Its own record lists doubts.", "r²SCAN+rVV10": -0.1}, {"member": "Mo", "note": "A reacted structure lies 0.8 eV lower in r²SCAN+rVV10. Its own record lists doubts.", "r²SCAN+rVV10": 2.38, "PBEsol": 2.48, "rev-vdW-DF2": 2.3}, {"member": "Nb", "note": "Its flat form's atoms differ in height by 1.0 Å, so that form isn't a level layer. Its own record lists doubts.", "r²SCAN+rVV10": 1.66, "PBEsol": 1.82, "rev-vdW-DF2": 1.64}, {"member": "Ni", "note": "Its own record lists doubts.", "r²SCAN+rVV10": 1.32, "PBEsol": 1.44, "rev-vdW-DF2": 1.25}, {"member": "Pd", "note": "Its own record lists doubts.", "r²SCAN+rVV10": 1.15, "PBEsol": 1.22, "rev-vdW-DF2": 1.07}, {"member": "Pt", "note": "Its own record lists doubts.", "r²SCAN+rVV10": 1.49, "PBEsol": 1.59, "rev-vdW-DF2": 1.39}, {"member": "Re", "note": "Its own record lists doubts.", "r²SCAN+rVV10": 3.2, "PBEsol": 3.37, "rev-vdW-DF2": 3.13}, {"member": "Rh", "r²SCAN+rVV10": 1.86, "PBEsol": 2.01, "rev-vdW-DF2": 1.76}, {"member": "Ru", "note": "Its flat form's atoms differ in height by 1.0 Å, so that form isn't a level layer. Its own record lists doubts.", "r²SCAN+rVV10": 2.52, "PBEsol": 2.94, "rev-vdW-DF2": 2.7}, {"member": "Ta", "note": "Its flat form's atoms differ in height by 1.1 Å, so that form isn't a level layer. A reacted structure lies 1.8 eV lower in r²SCAN+rVV10. Its own record lists doubts.", "r²SCAN+rVV10": 2.11, "PBEsol": 2.22, "rev-vdW-DF2": 2.0}, {"member": "Ti", "note": "A reacted structure lies 0.8 eV lower in r²SCAN+rVV10. Its own record lists doubts.", "r²SCAN+rVV10": 0.39, "PBEsol": 0.7, "rev-vdW-DF2": 0.46}, {"member": "W", "note": "Its own record lists doubts.", "r²SCAN+rVV10": 3.15, "PBEsol": 3.16, "rev-vdW-DF2": 2.92}, {"member": "Zn", "note": "Its flat form's atoms differ in height by 1.2 Å, so that form isn't a level layer.", "r²SCAN+rVV10": 0.44, "PBEsol": 0.49, "rev-vdW-DF2": 0.22}], "agreement": {"margin": 0.04, "all methods": {"on_each_member's_sign": {"agree": 19, "disagree": 0}, "on_each_pair's_order": {"agree": 166, "disagree": 1, "too_close_to_tell": 4}}, "PBEsol against r²SCAN+rVV10": {"on_each_member's_sign": {"agree": 19, "disagree": 0}, "on_each_pair's_order": {"agree": 166, "disagree": 1, "too_close_to_tell": 4}, "mean_difference": 0.131, "mean_absolute_difference_as_percent_of_the_mean_size": 8.2, "mean_absolute_difference_in_changes_between_members_as_percent_of_their_mean_size": 11.4}, "rev-vdW-DF2 against r²SCAN+rVV10": {"on_each_member's_sign": {"agree": 19, "disagree": 0}, "on_each_pair's_order": {"agree": 166, "disagree": 1, "too_close_to_tell": 4}, "mean_difference": -0.0795, "mean_absolute_difference_as_percent_of_the_mean_size": 6.8, "mean_absolute_difference_in_changes_between_members_as_percent_of_their_mean_size": 10.4}}}]}